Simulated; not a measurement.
{"formula": "YIrZn", "space_group": "Pnma", "property": "Bader charges", "method": {"name": "r²SCAN, with Bader's analysis of the density", "program": "our DFT code", "known_error": "In our tests on over 100 crystals, our DFT code's and VASP's mean charges of an element differed by 0.01 e in the median, and by about 0.3 e at most, in perchlorates, where our DFT code's match a calculation with all the electrons."}, "notes": ["A Bader charge is not an oxidation state: in a salt it's usually smaller, and in an alloy it also counts how the atoms share the space.", "Our own script averages the atoms' charges, and gives any maximum of the density on a bond between two like atoms of a non-metal or metalloid to those atoms.", "Electrons between the atoms, as in an electride, count as an atom's unless the density has a maximum there.", "The values leave out spin–orbit coupling."], "values": {"mean_charges_e": {"Y": 1.71, "Ir": -1.8, "Zn": 0.08}, "mean_basin_volumes_Å3": {"Y": 14.7, "Ir": 27.0, "Zn": 14.8}}, "structure": {"cell": {"a": 6.904, "b": 4.115, "c": 7.949}, "sites": [["Y", "4c", 0.0285, 0.25, 0.1853], ["Ir", "4c", 0.2648, 0.25, 0.8827], ["Zn", "4c", 0.1465, 0.25, 0.5679]], "relaxed_in": "r²SCAN", "starting_structure": "a guess, made by putting other elements into another crystal's structure, and relaxing or resizing it with learned potentials"}, "ground_state": {"method": "r²SCAN", "program": "our DFT code", "energy_above_hull_meV_per_atom": 0, "magnetic_order": "none"}, "run_times": {"this_property": ["Our DFT code, r²SCAN single point with Bader charges (12 atoms, 400 k-points): 13 s on 16 vCPUs (AMD EPYC)."]}}